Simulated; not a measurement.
{"series": "added H (3/2 for each (1×1) cell), on bare (100) faces of the class: metallic nitride", "what_changes": "the material, and with it the slab's cell and thickness", "about": "These values are gathered from the members' own records, and the series may have further members that aren't given here. A pair of members is compared in the methods that have both. The methods disagree on it if two put it in opposite orders, each by more than any stated margin, and it's otherwise too close to tell if one is within that margin. Signs are counted likewise. A percentage is null where the mean size is within the margin. Agreement between methods doesn't show that they're right.", "quantities": [{"quantity": "the mean energy of 1/2 H₂(g) → H(surface), in eV", "methods_and_checks": [{"for": ["bare HfN(100), at 14.7 per nm²", "bare NbN(100), at 15.5 per nm²", "bare TiN(100), at 16.8 per nm²", "bare VN(100), at 17.9 per nm²", "bare ZrN(100), at 14.3 per nm²"], "about": "r²SCAN+rVV10, on the lowest structures that a search on learned potentials and DFT's relaxations found. A mean or a change counts from the starting surface. RPBE and rev-vdW-DF2 are single points on the r²SCAN+rVV10 structures and lattice, and of those only rev-vdW-DF2 has dispersion. The cell keeps the untreated lattice, so a modified layer can be strained. Energies have no zero-point, thermal or spin–orbit terms, and none is a barrier. These values haven't been checked against measurements."}, {"for": ["bare cubic TaN(100), at 15.6 per nm²"], "about": "r²SCAN+rVV10, on the lowest structures that a search on learned potentials and DFT's relaxations found. A mean or a change counts from the starting surface. RPBE and rev-vdW-DF2 are single points on the r²SCAN+rVV10 structures and lattice, and of those only rev-vdW-DF2 has dispersion. The cell keeps the untreated lattice, so a modified layer can be strained. Energies have no zero-point, thermal or spin–orbit terms, and none is a barrier. These values haven't been checked against measurements. "}], "members": [{"member": "bare HfN(100), at 14.7 per nm²", "note": "Back bonds broken in the cell: 3. Added atoms that lie beneath a neighbour: 0. Its own record lists a doubt.", "r²SCAN+rVV10": -0.4, "RPBE": -0.17, "rev-vdW-DF2": -0.24}, {"member": "bare NbN(100), at 15.5 per nm²", "note": "Back bonds broken in the cell: 8. Added atoms that lie beneath a neighbour, other than H on N, O or a halogen: 0. Formed, and still on the surface: 2 NH₃ (2 bonded to an atom of the surface).", "r²SCAN+rVV10": -0.15, "RPBE": -0.02, "rev-vdW-DF2": -0.09}, {"member": "bare TiN(100), at 16.8 per nm²", "note": "Back bonds broken in the cell: 8. Added atoms that lie beneath a neighbour, other than H on N, O or a halogen: 0. Formed, and still on the surface: 2 NH₃ (2 bonded to an atom of the surface).", "r²SCAN+rVV10": 0.01, "RPBE": 0.12, "rev-vdW-DF2": 0.05}, {"member": "bare VN(100), at 17.9 per nm²", "note": "Back bonds broken in the cell: 11. Added atoms that lie beneath a neighbour, other than H on N, O or a halogen: 0. Formed, and still on the surface: 2 NH₃ (2 bonded to an atom of the surface). Its own record lists a doubt.", "r²SCAN+rVV10": -0.11, "RPBE": -0.05, "rev-vdW-DF2": -0.1}, {"member": "bare ZrN(100), at 14.3 per nm²", "note": "Back bonds broken in the cell: 6. Added atoms that lie beneath a neighbour, other than H on N, O or a halogen: 0. New bonds among the surface's own atoms: 1 Zr–N. Formed, and still on the surface: 1 NH₃ (1 bonded to an atom of the surface).", "r²SCAN+rVV10": -0.13, "RPBE": 0.06, "rev-vdW-DF2": -0.04}, {"member": "bare cubic TaN(100), at 15.6 per nm²", "note": "Back bonds broken in the cell: 17. Added atoms that lie beneath a neighbour: 0. Atoms other than H, N, O, S and halogens that lie over 1.2 Å from the starting places that they best match: 8 Ta (up to 1.9 Å). With so many moved, another matching of the atoms could give far fewer broken and new bonds. New bonds among the surface's own atoms: 16 Ta–N. Its own record lists a doubt.", "r²SCAN+rVV10": -0.45, "RPBE": -0.3, "rev-vdW-DF2": -0.32}], "agreement": {"margin": 0.03, "all methods": {"on_each_member's_sign": {"agree": 3, "disagree": 1, "too_close_to_tell": 2}, "on_each_pair's_order": {"agree": 12, "disagree": 0, "too_close_to_tell": 3}}, "RPBE against r²SCAN+rVV10": {"on_each_member's_sign": {"agree": 3, "disagree": 1, "too_close_to_tell": 2}, "on_each_pair's_order": {"agree": 12, "disagree": 0, "too_close_to_tell": 3}, "mean_difference": 0.145, "mean_absolute_difference_as_percent_of_the_mean_size": 69.6, "mean_absolute_difference_in_changes_between_members_as_percent_of_their_mean_size": 34.8}, "rev-vdW-DF2 against r²SCAN+rVV10": {"on_each_member's_sign": {"agree": 5, "disagree": 0, "too_close_to_tell": 1}, "on_each_pair's_order": {"agree": 12, "disagree": 0, "too_close_to_tell": 3}, "mean_difference": 0.0817, "mean_absolute_difference_as_percent_of_the_mean_size": 39.2, "mean_absolute_difference_in_changes_between_members_as_percent_of_their_mean_size": 32.9}}}, {"quantity": "the change of the work function, in eV", "methods_and_checks": [{"for": ["bare HfN(100), at 14.7 per nm²", "bare NbN(100), at 15.5 per nm²", "bare TiN(100), at 16.8 per nm²", "bare VN(100), at 17.9 per nm²", "bare ZrN(100), at 14.3 per nm²"], "about": "r²SCAN+rVV10, on the lowest structures that a search on learned potentials and DFT's relaxations found. A mean or a change counts from the starting surface. RPBE and rev-vdW-DF2 are single points on the r²SCAN+rVV10 structures and lattice, and of those only rev-vdW-DF2 has dispersion. The cell keeps the untreated lattice, so a modified layer can be strained. Energies have no zero-point, thermal or spin–orbit terms, and none is a barrier. These values haven't been checked against measurements. A rebuilt layer's shift of levels depends on the structure that its search ended in, which all the methods share. In 76 such layers a second search moved it by a mean 22% (0.24 eV) in r²SCAN+rVV10, and by up to 2 eV, with a change of sign. It moved 78 plain overlayers' shifts by a mean 4%, and seven of those by 0.05 to 0.5 eV."}, {"for": ["bare cubic TaN(100), at 15.6 per nm²"], "about": "r²SCAN+rVV10, on the lowest structures that a search on learned potentials and DFT's relaxations found. A mean or a change counts from the starting surface. RPBE and rev-vdW-DF2 are single points on the r²SCAN+rVV10 structures and lattice, and of those only rev-vdW-DF2 has dispersion. The cell keeps the untreated lattice, so a modified layer can be strained. Energies have no zero-point, thermal or spin–orbit terms, and none is a barrier. These values haven't been checked against measurements. A rebuilt layer's shift of levels depends on the structure that its search ended in, which all the methods share. In 76 such layers a second search moved it by a mean 22% (0.24 eV) in r²SCAN+rVV10, and by up to 2 eV, with a change of sign. It moved 78 plain overlayers' shifts by a mean 4%, and seven of those by 0.05 to 0.5 eV."}], "members": [{"member": "bare HfN(100), at 14.7 per nm²", "note": "Its own record lists a doubt.", "r²SCAN+rVV10": 2.81, "RPBE": 2.86, "rev-vdW-DF2": 2.6}, {"member": "bare NbN(100), at 15.5 per nm²", "r²SCAN+rVV10": -0.1, "RPBE": -0.04, "rev-vdW-DF2": -0.22}, {"member": "bare TiN(100), at 16.8 per nm²", "r²SCAN+rVV10": 0.65, "RPBE": 0.73, "rev-vdW-DF2": 0.54}, {"member": "bare VN(100), at 17.9 per nm²", "note": "Its own record lists a doubt.", "r²SCAN+rVV10": -1.66, "RPBE": -1.58, "rev-vdW-DF2": -1.69}, {"member": "bare ZrN(100), at 14.3 per nm²", "r²SCAN+rVV10": 1.48, "RPBE": 1.51, "rev-vdW-DF2": 1.28}, {"member": "bare cubic TaN(100), at 15.6 per nm²", "note": "Its own record lists a doubt.", "r²SCAN+rVV10": 1.67, "RPBE": 1.63, "rev-vdW-DF2": 1.39}], "agreement": {"margin": 0.03, "all methods": {"on_each_member's_sign": {"agree": 6, "disagree": 0}, "on_each_pair's_order": {"agree": 15, "disagree": 0}}, "RPBE against r²SCAN+rVV10": {"on_each_member's_sign": {"agree": 6, "disagree": 0}, "on_each_pair's_order": {"agree": 15, "disagree": 0}, "mean_difference": 0.0433, "mean_absolute_difference_as_percent_of_the_mean_size": 4.1, "mean_absolute_difference_in_changes_between_members_as_percent_of_their_mean_size": 2.7}, "rev-vdW-DF2 against r²SCAN+rVV10": {"on_each_member's_sign": {"agree": 6, "disagree": 0}, "on_each_pair's_order": {"agree": 15, "disagree": 0}, "mean_difference": -0.158, "mean_absolute_difference_as_percent_of_the_mean_size": 11.4, "mean_absolute_difference_in_changes_between_members_as_percent_of_their_mean_size": 5.7}}}]}